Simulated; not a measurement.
{"series": "Diffusion of the Ti interstitial along grain boundaries of TiN (rock salt)", "what_changes": "the boundary", "about": "These values are gathered from the members' own records, and the series may have further members that aren't given here. A pair of members is compared in the methods that have both. The methods disagree on it if two put it in opposite orders, each by more than any stated margin, and it's otherwise too close to tell if one is within that margin. Signs are counted likewise. A percentage is null where the mean size is within the margin. Agreement between methods doesn't show that they're right.", "quantities": [{"quantity": "migration barrier in the easiest direction, in eV", "methods_and_checks": ["r²SCAN forms and saddles in the DFT code, from a learned potential's search, with the other methods as single points on those structures, scaled to their own lattices. They're at 0 K, with one defect in a small periodic cell. Each migration barrier counts from the lowest state in its own cell, so a boundary that binds the mover can have a higher one than the crystal and still carry more. A migration barrier leaves out the cost of forming the defect. No antisites were sought. Too few measurements could be compared to pass or fail our migration barriers in conducting compounds. The mean error of r²SCAN was 1.56 eV for 3 loosely measured activation energies of guests in films of TiN (205% of their size, with all of ours too high). Such measurements disagree widely, and a film may have open gaps between its grains."], "members": [{"member": "Σ3 (111)[1-10] symmetric tilt boundary", "r²SCAN": 1.11, "PBEsol": 1.19, "RPBE": 1.2}, {"member": "Σ5 (210)[001] symmetric tilt boundary", "r²SCAN": 0.4, "PBEsol": 0.39, "RPBE": 0.35}, {"member": "Σ5 (310)[001] symmetric tilt boundary", "note": "For the Ti interstitial, at the boundary: in this narrow cell it can travel through its periodic image, by a closed row of displaced atoms or by leaving a part of itself behind, which is no lone defect's route. Such forms, and the hops whose proposed paths do so, were set aside. ", "r²SCAN": 2.28, "PBEsol": 2.53, "RPBE": 2.14}, {"member": "Σ13 (320)[001] symmetric tilt boundary", "note": "For the Ti interstitial, at the boundary: in this narrow cell it can travel through its periodic image, by a closed row of displaced atoms or by leaving a part of itself behind, which is no lone defect's route. Such forms, and the hops whose proposed paths do so, were set aside. ", "r²SCAN": 2.43, "PBEsol": 2.61, "RPBE": 2.27}, {"member": "Σ17 (410)[001] symmetric tilt boundary", "r²SCAN": 0.71, "PBEsol": 0.59, "RPBE": 0.7}, {"member": "Σ13 (510)[001] symmetric tilt boundary", "r²SCAN": 0.83, "PBEsol": 0.72, "RPBE": 0.79}, {"member": "Σ5 (001) twist boundary", "r²SCAN": 2.28, "PBEsol": 2.65, "RPBE": 2.24}, {"member": "Σ3 (112)[1-10] symmetric tilt boundary", "r²SCAN": 1.86, "PBEsol": 1.86, "RPBE": 1.8}, {"member": "Σ9 (221)[1-10] symmetric tilt boundary", "r²SCAN": 3.15, "PBEsol": 3.33, "RPBE": 2.89}, {"member": "Σ7 (321)[-111] symmetric tilt boundary", "r²SCAN": 4.18, "PBEsol": 4.25, "RPBE": 4.0}, {"member": "Σ11 (113)[1-10] symmetric tilt boundary", "r²SCAN": 1.11, "PBEsol": 1.26, "RPBE": 1.21}], "agreement": {"margin": 0.05, "all methods": {"on_each_member's_sign": {"agree": 11, "disagree": 0}, "on_each_pair's_order": {"agree": 52, "disagree": 0, "too_close_to_tell": 3}}, "PBEsol against r²SCAN": {"on_each_member's_sign": {"agree": 11, "disagree": 0}, "on_each_pair's_order": {"agree": 52, "disagree": 0, "too_close_to_tell": 3}, "mean_difference": 0.0945, "mean_absolute_difference_as_percent_of_the_mean_size": 7.5, "mean_absolute_difference_in_changes_between_members_as_percent_of_their_mean_size": 13.3}, "RPBE against r²SCAN": {"on_each_member's_sign": {"agree": 11, "disagree": 0}, "on_each_pair's_order": {"agree": 52, "disagree": 0, "too_close_to_tell": 3}, "mean_difference": -0.0682, "mean_absolute_difference_as_percent_of_the_mean_size": 5.6, "mean_absolute_difference_in_changes_between_members_as_percent_of_their_mean_size": 9.6}}}, {"quantity": "segregation energy of the lowest state, in eV (negative where it's bound)", "methods_and_checks": ["r²SCAN forms and saddles in the DFT code, from a learned potential's search, with the other methods as single points on those structures, scaled to their own lattices. They're at 0 K, with one defect in a small periodic cell. Each migration barrier counts from the lowest state in its own cell, so a boundary that binds the mover can have a higher one than the crystal and still carry more. A migration barrier leaves out the cost of forming the defect. No antisites were sought. Too few measurements could be compared to pass or fail our migration barriers in conducting compounds. The mean error of r²SCAN was 1.56 eV for 3 loosely measured activation energies of guests in films of TiN (205% of their size, with all of ours too high). Such measurements disagree widely, and a film may have open gaps between its grains. The perfect crystal's energy, from which a segregation energy counts, is corrected to a cell of 432 sites, by r²SCAN's change there, in every method. "], "members": [{"member": "Σ3 (111)[1-10] symmetric tilt boundary", "r²SCAN": -1.44, "PBEsol": -1.42, "RPBE": -1.25}, {"member": "Σ5 (210)[001] symmetric tilt boundary", "r²SCAN": -8.04, "PBEsol": -8.28, "RPBE": -7.26}, {"member": "Σ5 (310)[001] symmetric tilt boundary", "note": "For the Ti interstitial, at the boundary: in this narrow cell it can travel through its periodic image, by a closed row of displaced atoms or by leaving a part of itself behind, which is no lone defect's route. Such forms, and the hops whose proposed paths do so, were set aside. ", "r²SCAN": -7.51, "PBEsol": -7.73, "RPBE": -7.09}, {"member": "Σ13 (320)[001] symmetric tilt boundary", "note": "For the Ti interstitial, at the boundary: in this narrow cell it can travel through its periodic image, by a closed row of displaced atoms or by leaving a part of itself behind, which is no lone defect's route. Such forms, and the hops whose proposed paths do so, were set aside. ", "r²SCAN": -9.17, "PBEsol": -9.24, "RPBE": -8.51}, {"member": "Σ17 (410)[001] symmetric tilt boundary", "r²SCAN": -8.6, "PBEsol": -8.61, "RPBE": -7.68}, {"member": "Σ13 (510)[001] symmetric tilt boundary", "r²SCAN": -8.79, "PBEsol": -8.75, "RPBE": -7.83}, {"member": "Σ5 (001) twist boundary", "r²SCAN": -9.08, "PBEsol": -9.61, "RPBE": -8.5}, {"member": "Σ3 (112)[1-10] symmetric tilt boundary", "r²SCAN": -8.31, "PBEsol": -8.5, "RPBE": -7.84}, {"member": "Σ9 (221)[1-10] symmetric tilt boundary", "r²SCAN": -9.05, "PBEsol": -9.04, "RPBE": -8.33}, {"member": "Σ7 (321)[-111] symmetric tilt boundary", "r²SCAN": -8.67, "PBEsol": -8.84, "RPBE": -8.36}, {"member": "Σ11 (113)[1-10] symmetric tilt boundary", "r²SCAN": -9.89, "PBEsol": -10.18, "RPBE": -9.2}], "agreement": {"margin": 0.05, "all methods": {"on_each_member's_sign": {"agree": 11, "disagree": 0}, "on_each_pair's_order": {"agree": 49, "disagree": 3, "too_close_to_tell": 3}}, "PBEsol against r²SCAN": {"on_each_member's_sign": {"agree": 11, "disagree": 0}, "on_each_pair's_order": {"agree": 52, "disagree": 2, "too_close_to_tell": 1}, "mean_difference": -0.15, "mean_absolute_difference_as_percent_of_the_mean_size": 2.0, "mean_absolute_difference_in_changes_between_members_as_percent_of_their_mean_size": 10.0}, "RPBE against r²SCAN": {"on_each_member's_sign": {"agree": 11, "disagree": 0}, "on_each_pair's_order": {"agree": 49, "disagree": 2, "too_close_to_tell": 4}, "mean_difference": 0.609, "mean_absolute_difference_as_percent_of_the_mean_size": 7.6, "mean_absolute_difference_in_changes_between_members_as_percent_of_their_mean_size": 14.9}}}, {"quantity": "migration barrier in the easiest direction less the perfect crystal's, in eV", "methods_and_checks": ["r²SCAN forms and saddles in the DFT code, from a learned potential's search, with the other methods as single points on those structures, scaled to their own lattices. They're at 0 K, with one defect in a small periodic cell. Each migration barrier counts from the lowest state in its own cell, so a boundary that binds the mover can have a higher one than the crystal and still carry more. A migration barrier leaves out the cost of forming the defect. No antisites were sought. Too few measurements could be compared to pass or fail our migration barriers in conducting compounds. The mean error of r²SCAN was 1.56 eV for 3 loosely measured activation energies of guests in films of TiN (205% of their size, with all of ours too high). Such measurements disagree widely, and a film may have open gaps between its grains."], "members": [{"member": "Σ3 (111)[1-10] symmetric tilt boundary", "r²SCAN": 0.96, "PBEsol": 1.1, "RPBE": 1.04}, {"member": "Σ5 (210)[001] symmetric tilt boundary", "r²SCAN": 0.25, "PBEsol": 0.3, "RPBE": 0.19}, {"member": "Σ5 (310)[001] symmetric tilt boundary", "note": "For the Ti interstitial, at the boundary: in this narrow cell it can travel through its periodic image, by a closed row of displaced atoms or by leaving a part of itself behind, which is no lone defect's route. Such forms, and the hops whose proposed paths do so, were set aside. ", "r²SCAN": 2.12, "PBEsol": 2.44, "RPBE": 1.98}, {"member": "Σ13 (320)[001] symmetric tilt boundary", "note": "For the Ti interstitial, at the boundary: in this narrow cell it can travel through its periodic image, by a closed row of displaced atoms or by leaving a part of itself behind, which is no lone defect's route. Such forms, and the hops whose proposed paths do so, were set aside. ", "r²SCAN": 2.27, "PBEsol": 2.51, "RPBE": 2.12}, {"member": "Σ17 (410)[001] symmetric tilt boundary", "r²SCAN": 0.55, "PBEsol": 0.5, "RPBE": 0.54}, {"member": "Σ13 (510)[001] symmetric tilt boundary", "r²SCAN": 0.68, "PBEsol": 0.63, "RPBE": 0.64}, {"member": "Σ5 (001) twist boundary", "r²SCAN": 2.12, "PBEsol": 2.56, "RPBE": 2.09}, {"member": "Σ3 (112)[1-10] symmetric tilt boundary", "r²SCAN": 1.7, "PBEsol": 1.77, "RPBE": 1.65}, {"member": "Σ9 (221)[1-10] symmetric tilt boundary", "r²SCAN": 2.99, "PBEsol": 3.24, "RPBE": 2.74}, {"member": "Σ7 (321)[-111] symmetric tilt boundary", "r²SCAN": 4.02, "PBEsol": 4.16, "RPBE": 3.85}, {"member": "Σ11 (113)[1-10] symmetric tilt boundary", "r²SCAN": 0.95, "PBEsol": 1.16, "RPBE": 1.06}], "agreement": {"margin": 0.05, "all methods": {"on_each_member's_sign": {"agree": 11, "disagree": 0}, "on_each_pair's_order": {"agree": 52, "disagree": 0, "too_close_to_tell": 3}}, "PBEsol against r²SCAN": {"on_each_member's_sign": {"agree": 11, "disagree": 0}, "on_each_pair's_order": {"agree": 52, "disagree": 0, "too_close_to_tell": 3}, "mean_difference": 0.16, "mean_absolute_difference_as_percent_of_the_mean_size": 10.5, "mean_absolute_difference_in_changes_between_members_as_percent_of_their_mean_size": 13.4}, "RPBE against r²SCAN": {"on_each_member's_sign": {"agree": 11, "disagree": 0}, "on_each_pair's_order": {"agree": 52, "disagree": 0, "too_close_to_tell": 3}, "mean_difference": -0.0645, "mean_absolute_difference_as_percent_of_the_mean_size": 5.9, "mean_absolute_difference_in_changes_between_members_as_percent_of_their_mean_size": 9.4}}}, {"quantity": "activation energy of that mover's dilute flux in the easiest direction less the perfect crystal's, in eV (with the segregation energy counted)", "methods_and_checks": ["r²SCAN forms and saddles in the DFT code, from a learned potential's search, with the other methods as single points on those structures, scaled to their own lattices. They're at 0 K, with one defect in a small periodic cell. Each migration barrier counts from the lowest state in its own cell, so a boundary that binds the mover can have a higher one than the crystal and still carry more. A migration barrier leaves out the cost of forming the defect. No antisites were sought. Too few measurements could be compared to pass or fail our migration barriers in conducting compounds. The mean error of r²SCAN was 1.56 eV for 3 loosely measured activation energies of guests in films of TiN (205% of their size, with all of ours too high). Such measurements disagree widely, and a film may have open gaps between its grains. The perfect crystal's energy, from which a segregation energy counts, is corrected to a cell of 432 sites, by r²SCAN's change there, in every method. "], "members": [{"member": "Σ3 (111)[1-10] symmetric tilt boundary", "r²SCAN": -0.48, "PBEsol": -0.31, "RPBE": -0.21}, {"member": "Σ5 (210)[001] symmetric tilt boundary", "r²SCAN": -7.79, "PBEsol": -7.98, "RPBE": -7.07}, {"member": "Σ5 (310)[001] symmetric tilt boundary", "note": "For the Ti interstitial, at the boundary: in this narrow cell it can travel through its periodic image, by a closed row of displaced atoms or by leaving a part of itself behind, which is no lone defect's route. Such forms, and the hops whose proposed paths do so, were set aside. ", "r²SCAN": -5.39, "PBEsol": -5.3, "RPBE": -5.11}, {"member": "Σ13 (320)[001] symmetric tilt boundary", "note": "For the Ti interstitial, at the boundary: in this narrow cell it can travel through its periodic image, by a closed row of displaced atoms or by leaving a part of itself behind, which is no lone defect's route. Such forms, and the hops whose proposed paths do so, were set aside. ", "r²SCAN": -6.9, "PBEsol": -6.73, "RPBE": -6.39}, {"member": "Σ17 (410)[001] symmetric tilt boundary", "r²SCAN": -8.05, "PBEsol": -8.12, "RPBE": -7.14}, {"member": "Σ13 (510)[001] symmetric tilt boundary", "r²SCAN": -8.12, "PBEsol": -8.12, "RPBE": -7.19}, {"member": "Σ5 (001) twist boundary", "r²SCAN": -6.96, "PBEsol": -7.05, "RPBE": -6.42}, {"member": "Σ3 (112)[1-10] symmetric tilt boundary", "r²SCAN": -6.61, "PBEsol": -6.72, "RPBE": -6.19}, {"member": "Σ9 (221)[1-10] symmetric tilt boundary", "r²SCAN": -6.06, "PBEsol": -5.8, "RPBE": -5.6}, {"member": "Σ7 (321)[-111] symmetric tilt boundary", "r²SCAN": -4.65, "PBEsol": -4.69, "RPBE": -4.52}, {"member": "Σ11 (113)[1-10] symmetric tilt boundary", "r²SCAN": -8.94, "PBEsol": -9.02, "RPBE": -8.14}], "agreement": {"margin": 0.05, "all methods": {"on_each_member's_sign": {"agree": 11, "disagree": 0}, "on_each_pair's_order": {"agree": 52, "disagree": 0, "too_close_to_tell": 3}}, "PBEsol against r²SCAN": {"on_each_member's_sign": {"agree": 11, "disagree": 0}, "on_each_pair's_order": {"agree": 53, "disagree": 0, "too_close_to_tell": 2}, "mean_difference": 0.01, "mean_absolute_difference_as_percent_of_the_mean_size": 1.8, "mean_absolute_difference_in_changes_between_members_as_percent_of_their_mean_size": 6.7}, "RPBE against r²SCAN": {"on_each_member's_sign": {"agree": 11, "disagree": 0}, "on_each_pair's_order": {"agree": 53, "disagree": 0, "too_close_to_tell": 2}, "mean_difference": 0.543, "mean_absolute_difference_as_percent_of_the_mean_size": 8.5, "mean_absolute_difference_in_changes_between_members_as_percent_of_their_mean_size": 12.9}}}]}